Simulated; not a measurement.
{"material": "amorphous Ge₂₆Te₇₄", "family": "chalcogenide glasses", "design": {"Ge": 26, "As": 0, "Sb": 0, "Si": 0, "Ga": 0, "chalcogens": {"Te": 100}}, "nominal_atomic_percent": {"Ge": 26, "Te": 74.0}, "method": "One small cell of this glass, which a learned potential quenched from the melt. r²SCAN-D3 in the DFT code relaxed the atoms without spin, in a cell whose volume the potential had set, and HSE06 was run on the result. A gap lies between a cell's highest filled and lowest empty levels at Γ. The gap without tail states leaves about four orbitals per hundred atoms out of each band. The formation energy is from the elements' crystals, with no correction. The quench is many orders of magnitude faster than any real melt's, and the glass has no hydrogen or pores, so a deposited film may be denser or lighter. This composition may crystallise or unmix when it is really melted. In tests r²SCAN-D3 lowered the potential's resting cells by 20 to 75 meV/atom, so the potential's structures are approximate.", "check_against_measurements": "None of these values has been checked against measurements.", "atoms_in_the_cell": {"Ge": 21, "Te": 59}, "shows_crystalline_order": false, "formation_energy_ev_per_atom": 0.053, "r2scan_gap_ev": 0.564, "r2scan_gap_without_tail_states_ev": 0.99, "hse06_gap_ev": 0.905, "hse06_gap_without_tail_states_ev": 1.342, "relaxation": {"converged": true, "steps": 30, "energy_change_ev": -2.757, "largest_force_left_ev_per_angstrom": 0.05}, "structure_from_the_learned_potential": {"cubic_cell_side_angstrom": 14.151, "positions_angstrom": {"Ge": [[7.426, 12.013, 2.267], [3.805, 4.757, 7.767], [3.341, 5.465, 12.426], [13.013, 13.687, 6.032], [11.164, 8.01, 9.716], [9.781, 4.79, 0.621], [5.462, 8.35, 2.891], [7.316, 12.718, 5.655], [12.358, 10.883, 13.057], [8.863, 11.614, 12.372], [7.475, 13.921, 9.15], [5.887, 7.856, 6.545], [6.469, 2.202, 7.056], [14.028, 0.67, 2.514], [10.09, 2.164, 7.252], [7.4, 1.512, 0.257], [11.958, 8.037, 1.49], [2.089, 2.34, 5.324], [6.224, 5.185, 0.761], [8.369, 10.103, 8.6], [13.672, 8.242, 4.303]], "Te": [[1.697, 3.555, 13.079], [12.319, 1.023, 8.075], [13.239, 6.743, 8.45], [7.362, 7.442, 4.46], [9.032, 2.984, 12.968], [3.306, 2.348, 0.897], [12.196, 11.231, 6.534], [3.339, 7.617, 5.96], [5.8, 4.612, 12.393], [12.426, 4.183, 4.575], [8.41, 2.243, 9.348], [5.363, 13.942, 7.568], [0.28, 12.076, 14.144], [4.043, 6.119, 2.049], [9.403, 12.492, 8.075], [2.676, 6.562, 10.106], [3.065, 12.901, 10.759], [0.447, 10.035, 5.971], [0.286, 8.79, 1.889], [3.241, 7.592, 13.927], [9.577, 3.642, 2.94], [0.942, 3.07, 2.965], [5.093, 0.856, 13.349], [5.558, 13.185, 3.578], [3.898, 11.387, 0.56], [13.465, 0.485, 14.135], [4.542, 3.415, 5.319], [8.288, 9.275, 11.097], [6.386, 9.966, 0.833], [2.0, 1.529, 9.165], [5.178, 7.89, 10.168], [11.18, 12.327, 11.266], [11.481, 3.804, 10.615], [6.787, 3.054, 2.359], [6.022, 10.345, 7.444], [9.806, 8.359, 7.37], [0.393, 12.524, 10.027], [1.658, 13.805, 5.862], [6.691, 12.981, 11.418], [1.678, 13.033, 3.154], [11.112, 7.916, 3.975], [12.157, 5.748, 0.208], [1.038, 3.603, 7.426], [8.969, 11.131, 4.125], [0.483, 5.954, 5.145], [0.368, 9.767, 9.747], [13.422, 8.693, 12.078], [4.401, 2.799, 9.598], [8.198, 6.878, 0.688], [3.634, 9.739, 4.161], [11.825, 0.328, 3.855], [10.571, 4.669, 6.63], [9.778, 5.966, 10.777], [13.976, 5.134, 10.587], [6.455, 6.072, 8.408], [8.947, 13.616, 0.843], [3.515, 10.447, 12.121], [8.462, 1.181, 5.346], [10.539, 10.074, 0.58]]}}, "structure_relaxed_by_dft": {"cubic_cell_side_angstrom": 14.151, "positions_angstrom": {"Ge": [[7.296, 12.218, 2.066], [3.628, 5.325, 8.268], [3.445, 5.2, 12.614], [12.874, 13.774, 5.736], [11.034, 7.883, 9.96], [9.89, 4.995, 0.754], [6.363, 8.735, 2.986], [7.238, 12.706, 5.563], [12.297, 10.887, 13.006], [8.812, 11.448, 12.405], [7.629, 13.779, 9.013], [5.761, 7.729, 6.626], [6.123, 2.496, 7.092], [13.82, 0.803, 2.36], [10.017, 1.97, 7.174], [7.625, 1.657, 0.404], [12.072, 8.141, 1.651], [1.838, 2.295, 5.321], [6.334, 5.437, 0.903], [8.354, 9.905, 8.433], [13.745, 8.179, 4.457]], "Te": [[1.99, 3.056, 13.009], [12.151, 0.656, 7.99], [13.178, 6.789, 8.666], [7.159, 6.754, 4.746], [9.476, 2.964, 13.253], [3.515, 2.025, 0.929], [12.096, 11.318, 5.342], [3.223, 7.87, 5.869], [5.963, 4.653, 12.613], [12.502, 4.118, 4.804], [8.605, 2.019, 9.393], [5.472, 14.051, 7.495], [0.228, 12.401, 13.869], [4.264, 6.281, 2.261], [9.446, 12.232, 7.919], [2.731, 6.653, 10.525], [3.251, 12.458, 10.251], [0.213, 10.028, 6.255], [0.352, 8.998, 2.078], [2.819, 7.114, 0.073], [9.527, 4.038, 3.176], [0.886, 3.062, 2.933], [5.42, 0.725, 13.499], [5.514, 13.471, 3.421], [3.685, 11.374, 0.399], [13.224, 0.745, 13.961], [4.295, 2.969, 5.083], [8.227, 9.093, 10.958], [6.335, 10.635, 0.184], [2.158, 1.645, 9.124], [5.307, 8.334, 10.701], [11.091, 12.217, 11.136], [11.73, 3.627, 10.696], [6.931, 3.296, 2.467], [6.093, 10.257, 7.208], [9.935, 8.129, 7.454], [0.472, 12.5, 9.925], [1.389, 13.767, 5.487], [6.827, 12.875, 11.268], [1.027, 12.773, 2.706], [11.179, 7.931, 4.118], [12.317, 5.828, 0.411], [0.845, 3.425, 7.524], [8.436, 10.593, 3.719], [0.6, 5.894, 5.197], [14.123, 9.706, 9.522], [13.716, 8.863, 12.258], [4.549, 3.089, 9.464], [8.314, 7.108, 0.744], [4.154, 9.983, 4.28], [11.6, 0.726, 3.748], [10.503, 4.507, 6.759], [9.839, 5.636, 10.841], [13.982, 5.231, 10.799], [6.25, 6.302, 8.796], [9.104, 13.776, 0.988], [3.195, 10.346, 12.046], [8.527, 1.075, 5.225], [10.61, 10.107, 0.69]]}}, "run_times": ["a learned potential's quench at 0.5 K/ps in LAMMPS, 4 melts to a run, 4 runs (400 atoms): 6,241 to 7,500 s each on 4 vCPUs (AMD EPYC).", "a learned potential's quench of 6 small cells in LAMMPS (81 atoms): 251 s on 4 vCPUs (AMD EPYC).", "r²SCAN-D3 relaxation, 6 runs (80 to 81 atoms): 329 to 722 s each on 16 vCPUs (AMD EPYC, Intel Xeon).", "r²SCAN-D3 single point, 6 runs (80 to 81 atoms): 10 to 16 s each on 16 vCPUs (AMD EPYC).", "HSE06 single point, 6 runs (80 to 81 atoms): 29 to 68 s each on 16 vCPUs (AMD EPYC, Intel Xeon)."]}